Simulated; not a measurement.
{"property": "segregation of a dopant, solute or vacancy to a planar fault", "host": "InN", "host_structure": "wurtzite", "fault": "I1 stacking fault on (0 0 0 1)", "guest": "Al on a site of In, neutral", "series": ["Guests on sites of In at the I1 stacking fault on (0 0 0 1) in wurtzite InN"], "definition": "A segregation energy is that of the cell with the guest at a site, less that with it at the reference, 12.5 Å from the fault's middle. A negative one means that the fault binds the guest. The record is for this charge alone, which needn't be the stable one.", "method": "r²SCAN, with plane waves and PAW, in a fixed periodic cell of 216 sites, in which the faults lie 26 Å apart and the guest 12.3 Å from its images. The learned potential PET-MAD, which knows no charge, relaxed 24 starts, with the guest or its neighbours pushed off each site. r²SCAN relaxed every atom, from each ideal site, shaken and without symmetry. The plane waves faded out smoothly about a cutoff of 510 eV, with Gaussian smearing of 0.01 eV, and energies are taken to zero width. The k-mesh was 2×2×1, shifted off Γ. The DFT code's search for lower electronic states ran on each final structure, and included magnetic ones. HSE06 and PBEsol repeated the main sites as single points on r²SCAN's structures, at 480 and 480 eV. The structures were scaled by 0.998 for PBEsol, which brings the pure host to that functional's own volume. There is no spin–orbit coupling, and no vibration or temperature. Neighbours are listed out to 2.64 Å, or to 1.22 times the nearest one's distance if that is more.", "known_errors": "No segregation energy has been checked against a measurement. Wider or longer cells moved ten guests' energies by 0.003 eV (3%) on average, and at most by 0.019. A search with about three times the starts, and harder shakes, changed one of 32 cases drawn at random by over 0.01 eV: an interstitial H, by 0.08. None of those guests had a lone pair.", "segregation_energy_on_the_site_nearest_the_fault's_middle_eV": {"r2SCAN": 0.021, "HSE06": 0.023, "PBEsol": 0.014}, "agreement": "The methods agree on the sign. They span 0.009, or 47% of their mean size.", "lowest_site_near_the_fault": {"height_ang": 4.65, "segregation_energy_eV": {"r2SCAN": 0.001, "HSE06": 0.001, "PBEsol": 0.001}}, "sites": [{"height_ang": -1.09, "segregation_energy_eV": {"r2SCAN": 0.021, "HSE06": 0.023, "PBEsol": 0.014}, "r2SCAN": {"without_the_guest": {"stacking": "cubic", "neighbours_ang": "3 N at 2.163, 1 N at 2.176", "bader_charge_e": 1.55}, "neighbours_ang": "4 N at 1.939", "move_off_the_site_ang": 0.01, "bader_charge_e": 2.48, "gap_on_a_mesh_that_misses_the_band_edges_eV": 1.12}}, {"height_ang": 1.78, "segregation_energy_eV": {"r2SCAN": 0.011, "HSE06": 0.013, "PBEsol": 0.011}, "r2SCAN": {"without_the_guest": {"stacking": "hexagonal", "neighbours_ang": "3 N at 2.164, 1 N at 2.170", "bader_charge_e": 1.54}, "neighbours_ang": "1 N at 1.933, 3 N at 1.940", "move_off_the_site_ang": 0.02, "bader_charge_e": 2.48, "gap_on_a_mesh_that_misses_the_band_edges_eV": 1.1}}, {"height_ang": -3.95, "segregation_energy_eV": {"r2SCAN": 0.002}, "r2SCAN": {"without_the_guest": {"stacking": "hexagonal", "neighbours_ang": "3 N at 2.162, 1 N at 2.169", "bader_charge_e": 1.55}, "neighbours_ang": "4 N at 1.938", "move_off_the_site_ang": 0.01, "bader_charge_e": 2.48, "gap_on_a_mesh_that_misses_the_band_edges_eV": 1.12}}, {"height_ang": 4.65, "segregation_energy_eV": {"r2SCAN": 0.001, "HSE06": 0.001, "PBEsol": 0.001}, "r2SCAN": {"without_the_guest": {"stacking": "hexagonal", "neighbours_ang": "3 N at 2.162, 1 N at 2.170", "bader_charge_e": 1.55}, "neighbours_ang": "2 N at 1.937, 2 N at 1.940", "move_off_the_site_ang": 0.01, "bader_charge_e": 2.48, "gap_on_a_mesh_that_misses_the_band_edges_eV": 1.1}}, {"height_ang": 10.37, "segregation_energy_eV": {"r2SCAN": 0.0}, "r2SCAN": {"without_the_guest": {"stacking": "hexagonal", "neighbours_ang": "3 N at 2.162, 1 N at 2.170", "bader_charge_e": 1.55}, "neighbours_ang": "1 N at 1.934, 3 N at 1.939", "move_off_the_site_ang": 0.01, "bader_charge_e": 2.48, "gap_on_a_mesh_that_misses_the_band_edges_eV": 1.09}}, {"height_ang": -12.54, "role": "the reference", "stands_at_eV": 0.0, "r2SCAN": {"without_the_guest": {"stacking": "hexagonal", "neighbours_ang": "3 N at 2.162, 1 N at 2.170", "bader_charge_e": 1.55}, "neighbours_ang": "4 N at 1.938", "move_off_the_site_ang": 0.01, "bader_charge_e": 2.48, "gap_on_a_mesh_that_misses_the_band_edges_eV": 1.09}}], "change_in_the_fault's_energy_for_each_percent_of_those_sites_mJ_per_m2": {"about": "It's an estimate for dilute guests spread at random, with no segregation. One part sums the energies on the 4 atomic planes of In nearest the fault, and is uncertain by about 0.3, from the reference alone. The other is from the clean fault's energies in the DFT code under biaxial strains of ±2%, as each per cent changes the lattice by −0.131%, taken as alike along all axes.", "r2SCAN": -0.3, "its_parts": {"from_the_sites": 0.5, "from_the_lattice": -0.8}}, "relaxation_volume_at_the_reference_from_the_cell's_pressure_r2SCAN_ang3": -12.3, "clean_fault_r2SCAN": {"energy_mJ_per_m2": 40.8, "expansion_along_the_normal_ang": 0.02, "volume_for_each_site_ang3": 15.6}, "perfect_crystal_r2SCAN": {"space_group": "P6_3mc (186)", "unstrained_cell_to_which_the_indices_refer": {"a_ang": 3.548, "b_ang": 3.548, "c_ang": 5.722, "alpha": 90.0, "beta": 90.0, "gamma": 120.0}, "bulk_modulus_at_fixed_shape_and_sites_GPa": 140, "unstrained_gap_eV": 0.08}, "structures_r2SCAN": {"about": "The atoms are those nearest the guest, in Å from it, with z along the fault's normal.", "cell_ang": [[10.643, -6.145, 0.0], [0.0, 12.289, 0.0], [-1.774, 1.024, 25.769]], "at_a_height_of_-1.09_ang": ["Al 0.000 0.000 0.000", "N 1.588 -0.917 -0.628", "N -1.588 -0.917 -0.628", "N 0.000 1.834 -0.628", "N 0.000 0.000 1.940", "In 0.000 -2.010 2.811", "In 1.740 1.005 2.811", "In -1.740 1.005 2.811", "In 1.740 -1.004 -2.818", "In -1.739 -1.004 -2.818", "In 0.000 2.009 -2.818", "In 1.743 3.020 -0.009", "In 3.487 0.000 -0.009", "In -1.744 -3.020 -0.009", "In 1.744 -3.019 -0.009", "In -3.487 0.000 -0.009", "In -1.743 3.020 -0.009", "N 0.000 0.000 -3.589"], "at_the_reference": ["Al 0.000 0.000 0.000", "N 0.001 0.000 1.935", "N -1.589 -0.918 -0.628", "N 1.589 -0.917 -0.628", "N 0.000 1.835 -0.628", "In -1.739 -1.005 2.795", "In 0.001 2.009 2.795", "In 1.741 -1.005 2.795", "In -1.739 -1.005 -2.818", "In 0.000 2.009 -2.819", "In 1.740 -1.005 -2.819", "In 1.748 3.018 -0.015", "In 3.488 0.004 -0.015", "In -1.740 -3.023 -0.015", "In 1.740 -3.023 -0.015", "In -3.488 0.005 -0.015", "In -1.748 3.018 -0.015", "N 0.000 0.000 -3.589"]}, "run_times": ["r²SCAN relaxation of the perfect crystal, in the DFT code (4 atoms): 14 s on 8 vCPUs (AMD EPYC).", "r²SCAN relaxation of a fault, with single points of it and of the perfect crystal, in the DFT code (18 atoms): 140 s on 16 vCPUs (Intel Xeon).", "a search of a guest's sites and forms on the learned potential PET-MAD (216 atoms): 169 s on 16 vCPUs (AMD EPYC).", "r²SCAN runs of the wide cell without a guest, in the DFT code, 2 runs (216 atoms): 78 to 761 s each on 16 vCPUs (Intel Xeon).", "r²SCAN relaxation and single point of a guest at one site, in the DFT code, 6 runs (216 atoms): 481 to 859 s each on 16 vCPUs (AMD EPYC, Intel Xeon).", "HSE06 single points on r²SCAN's structures, in the DFT code (216 atoms): 3,513 s on 32 vCPUs (AMD EPYC).", "PBEsol search for the perfect crystal's volume, in the DFT code (4 atoms): 5 s on 8 vCPUs (AMD EPYC).", "PBEsol single points on r²SCAN's structures, in the DFT code, 4 runs (216 atoms): 359 to 776 s each on 16 vCPUs (AMD EPYC, AMD EPYC 9755, Intel Xeon)."]}